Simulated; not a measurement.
{"title": "Diffusion of Au through ε-TaN, as an interstitial", "series": ["Au in conducting nitrides, between the sites", "Guests in ε-TaN, between the sites"], "method": "Plane-wave PAW DFT in our DFT code, in a neutral periodic cell of the ideal crystal, of fixed size, at 0 K, with no zero-point energy or spin–orbit coupling. The learned potentials PET-MAD-S 1.6 and PET-OMat-S 1.0 proposed starting structures, and give none of the values. r²SCAN relaxed them with quicker settings: a 2×2×2 k-mesh, a smearing of 0.2 eV, coarser grids, larger cores for a host's late metals, and plane waves that fade out around 390 eV. r²SCAN's energies are single points at those structures, on a 5×4×4 mesh (interpolated from a coarser one) with that cutoff at 510 eV and a search for lower electronic and magnetic states, and are extrapolated from a smearing of 0.1 eV to none. PBEsol, RPBE and optB86b-vdW gave single points on the coarse mesh, with spin only where r²SCAN has moments and with those structures stretched to each one's own lattice, and take r²SCAN's correction for the mesh. Tantalum has 13 valence electrons.", "search": "As the barrier was high, each potential led a search of its own. In the one that is kept, the potential found 22 forms and tried 184 paths between them. Over both, r²SCAN made 73 relaxations, screened the saddles that could matter by single points, and made 67 climbing-image elastic bands, from bent starts. No saddle's vibrations were calculated. The search lets the guest push out a host atom that stays near, but adds no other defect to the ideal crystal. This is diffusion through the perfect lattice, while in a real film grain boundaries are often much faster.", "definitions": "The migration barrier is the highest saddle of the lowest path found on which the guest can travel without end, over the defect's lowest form. The highest saddle over the guest's own element is the solution energy plus the barrier. The guest comes from face-centred cubic Au. A relaxation volume is by how much the defect would swell the crystal at a fixed shape (which the bulk modulus also assumes), and directions are on the conventional cell's three axes.", "known_errors": "Interstitials' barriers in compounds haven't been checked against measurements. In tests, a final mesh 1.6 times as dense moved 9 barriers by 0.01 eV on average (0.4% of their size, and 0.03 eV at most), and 21 vacancies' formation energies by 0.03 eV on average (1.4% of their size, and 0.13 eV at most). Cells of twice the size moved 14 barriers by 0.09 eV on average (3.0% of their size, and 0.39 eV at most), and 12 vacancies' formation energies by 0.07 eV on average (2.3% of their size, and 0.29 eV at most). VASP in our DFT code's place moved 7 barriers by 0.01 eV on average (0.3% of their size, and 0.02 eV at most), and 4 vacancies' formation energies by 0.01 eV on average (0.3% of their size, and 0.02 eV at most). The search can miss a lower path or form. Of 53 routes that a test searched again, twice as hard and with other potentials, 4 ended with a saddle or a resting form over 0.1 eV lower, and 2 with one that much higher, by up to 23% of the barrier. ", "host": {"name": "ε-TaN", "structure": "the hexagonal ε phase", "space_group": "P-62m (189)", "r²SCAN lattice constants, Å": [5.201, 5.201, 2.909], "r²SCAN bulk modulus, GPa": 324, "supercell": "270 sites, at least 14.55 Å from their images", "formation energy, eV per atom": {"r²SCAN": -1.35, "PBEsol": -1.34, "RPBE": -0.98, "optB86b-vdW": -1.34}, "r²SCAN mean Bader charges, e": {"Ta": 1.72, "N": -1.72}, "r²SCAN chemical potentials, in eV from the pure elements'": {"Ta-rich": {"Ta": 0.0, "N": -2.7}, "N-rich": {"Ta": -2.7, "N": 0.0}}}, "values": {"migration barrier, eV": {"r²SCAN": 3.35, "PBEsol": 3.23, "RPBE": 3.12, "optB86b-vdW": 3.18}, "solution energy, eV": {"r²SCAN": 9.71, "PBEsol": 9.31, "RPBE": 9.05, "optB86b-vdW": 9.19}, "highest saddle over the guest's own element, eV": {"r²SCAN": 13.06, "PBEsol": 12.54, "RPBE": 12.16, "optB86b-vdW": 12.37}, "directions": "That barrier is for travel along [0 0 1] or any equivalent.", "migration barrier in all three dimensions (an upper bound), eV": {"r²SCAN": 3.73, "PBEsol": 3.7, "RPBE": 3.4, "optB86b-vdW": 3.6}, "with the guest never resting on a host atom's site": {"lowest such form over the lowest of all, eV": {"r²SCAN": 0.69, "PBEsol": 0.77, "RPBE": 0.66, "optB86b-vdW": 0.74}, "migration barrier from that form, eV": {"r²SCAN": 3.04, "PBEsol": 2.93, "RPBE": 2.73, "optB86b-vdW": 2.86}}, "agreement": "r²SCAN, PBEsol, RPBE and optB86b-vdW put the migration barrier from 3.12 to 3.35 eV, a spread of 7% of r²SCAN's value."}, "rates": {"about": "Each is log₁₀ of a rate in s⁻¹, as ν exp(−E/kT) with that functional's energy. ν is 6.3 THz, the frequency in a sine-shaped well of the limiting hop's r²SCAN height, length and mass. That leaves out the entropy and the number of equivalent hops, which can add two or more decades, and an error of 0.1 eV is 0.75 decades at 400 °C.", "one interstitial's passages over the highest saddle": {"100 °C": {"r²SCAN": -32.4, "PBEsol": -30.8, "RPBE": -29.3, "optB86b-vdW": -30.2}, "400 °C": {"r²SCAN": -12.3, "PBEsol": -11.4, "RPBE": -10.5, "optB86b-vdW": -11.0}, "800 °C": {"r²SCAN": -2.9, "PBEsol": -2.4, "RPBE": -1.8, "optB86b-vdW": -2.1}}}, "the lowest form, in r²SCAN": {"form": "The guest is on a site of N, 0.53 Å from its centre. Empty or shared site: Ta (1.5 Å from the guest). An atom of Ta (2.3 Å from the guest) lies off the sites, 2.02 Å from an atom of N. An atom of N (2.7 Å from the guest) lies off the sites, 2.01 Å from an atom of Ta.", "guest's nearest atoms' distances, Å": {"Ta": [2.31, 2.53, 2.53, 2.56, 2.56], "N": [2.66, 2.83, 2.83]}, "guest's Bader charge, e": -1.23, "guest's Bader volume, Å³": 19.3, "guest's moment, μB": 0.0, "relaxation volume, Å³": 23.6, "atoms around the guest (x y z from it, Å)": "Ta 1.15 1.99 0.20; Ta -2.06 -0.16 -1.46; Ta 0.90 -1.86 -1.46; Ta -2.00 -0.18 1.58; Ta 0.84 -1.83 1.58; N -1.14 -1.97 -1.36; N 2.41 -1.48 0.07; N -2.49 1.34 0.07; N -0.23 -0.41 -2.98; N -0.28 -0.48 2.99; Ta 0.76 1.31 -2.86; N 0.27 -3.29 0.13; N -2.98 -1.41 0.13; Ta 0.76 1.31 2.95; N 3.05 1.34 0.05; N -0.37 3.32 0.05"}, "the highest saddle, in r²SCAN": {"on a hop in which": "an atom of N moves 1.88 Å and the guest moves 1.34 Å", "guest's nearest atoms' distances, Å": {"N": [2.12, 2.66], "Ta": [2.33, 2.54, 2.54, 2.69]}, "guest's Bader charge, e": -0.91, "guest's Bader volume, Å³": 18.7, "guest's moment, μB": 0.0, "relaxation volume, Å³": 24.9, "atoms around the guest (x y z from it, Å)": "N -0.95 -1.64 -0.95; Ta 1.05 1.82 -1.00; Ta -2.26 -0.54 1.02; Ta 0.66 -2.23 1.02; N -0.48 -0.84 2.47; Ta 0.56 0.97 2.44; N -2.66 1.03 -0.50; N 2.22 -1.79 -0.50; Ta 0.71 -2.06 -1.97; Ta -2.14 -0.42 -1.97; N -0.54 3.00 -0.52; N 2.87 1.03 -0.52; Ta -2.06 2.51 0.94; Ta 3.21 -0.53 0.94"}, "path": {"about": "Energies here are r²SCAN's with the quicker settings, over form A, which is the lowest with the final ones. These hops can be repeated without end, and each round advances the guest by 2.91 Å along [0 0 1] on average.", "forms": {"A": {"energy, eV": 0.0, "form": "The guest is on a site of N, 0.53 Å from its centre. Empty or shared site: Ta (1.5 Å from the guest). An atom of Ta (2.3 Å from the guest) lies off the sites, 2.02 Å from an atom of N. An atom of N (2.7 Å from the guest) lies off the sites, 2.01 Å from an atom of Ta."}, "B": {"energy, eV": 1.96, "form": "The guest lies off the sites, 1.32 Å from the nearest. Empty or shared site: Ta (1.3 Å from the guest). An atom of Ta (2.4 Å from the guest) lies off the sites, 2.04 Å from an atom of N."}, "C": {"energy, eV": 1.98, "form": "The guest lies off the sites, 1.24 Å from the nearest. Empty or shared site: Ta (1.2 Å from the guest). An atom of Ta (2.4 Å from the guest) lies off the sites, 2.09 Å from an atom of N."}}, "hops": [{"from": "A", "to": "B", "in which": "an atom of N moves 1.88 Å and the guest moves 1.34 Å", "top, eV": 3.28}, {"from": "B", "to": "B", "in which": "an atom of Ta moves 0.81 Å, an atom of Ta moves 0.81 Å and the guest moves 0.78 Å", "top, eV": 2.44}, {"from": "B", "to": "C", "in which": "an atom of Ta moves 0.44 Å", "top, eV": 1.99}, {"from": "C", "to": "A", "in which": "an atom of N moves 2.04 Å and the guest moves 1.29 Å", "top, eV": 3.29}]}, "run_times": ["r²SCAN relaxation of the perfect supercell, in our DFT code (270 atoms): 568 s on 16 vCPUs (AMD EPYC).", "r²SCAN single points at the full cutoff, on the fine mesh with a search for lower electronic states, and on the coarse mesh, in our DFT code (270 atoms): 63 s on one H200.", "single points in PBEsol, RPBE, optB86b-vdW, in our DFT code (270 atoms): 1,193 s on 8 vCPUs (AMD EPYC).", "relaxations of a reference crystal or molecule in each functional, in our DFT code, 8 runs (1 to 6 atoms): 5 to 84 s each on 8 vCPUs (AMD EPYC, Intel Xeon).", "a search for forms and paths with the learned potential PET-OMat-S 1.0, which only proposes structures (271 atoms): 5,006 s on 8 vCPUs (AMD EPYC).", "a stretch of the search for the lowest path, which is many r²SCAN relaxations and elastic bands, in our DFT code, 12 runs (271 atoms): 2,742 to 17,414 s each on 16 vCPUs (AMD EPYC, Intel Xeon).", "a stretch of the search for the lowest path, which is many r²SCAN relaxations and elastic bands, in our DFT code, 3 runs (271 atoms): 748 to 2,708 s each on one H100.", "a search for forms and paths with the learned potential PET-MAD-S 1.6, which only proposes structures (271 atoms): 8,487 s on 16 vCPUs (Intel Xeon).", "r²SCAN single points at the full cutoff, on the fine mesh with a search for lower electronic states, and on the coarse mesh, in our DFT code, 5 runs (271 atoms): 75 to 147 s each on one H100.", "single points in PBEsol, RPBE, optB86b-vdW, in our DFT code (271 atoms): 90 s on one H100."]}